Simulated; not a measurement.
{"title": "H dissolved in Ta, between its sites and at its vacancies", "series": ["H in elemental metals, at vacancies", "H in elemental metals, between the sites", "Light impurities in Ta, at vacancies", "Light impurities in Ta, between the sites"], "method": "Plane-wave PAW DFT in VASP 6.6.1, in a neutral periodic cell of the ideal crystal, of fixed size, with no spin–orbit coupling. The supercells have no spin, though PBEsol tested the guest's main structures for a moment. The learned potentials PET-OMat-S 1.0 and PET-MAD-S 1.6 proposed structures and shaped the optimiser's steps, and give none of the values. r²SCAN relaxed them with quicker settings: a coarse 2×2×2 k-mesh, a smearing of 0.2 eV, a cutoff of 400 eV, and softer PAW datasets, some with fewer semicore shells. Those also gave the guest's force constants, by central differences with the host held still. Its final energies are single points at 500 eV, with the recommended or harder datasets, on a 4×4×4 mesh in the coarse mesh's density (Harris's energy), extrapolated from a smearing of 0.1 eV to none. For those each structure was given any symmetry that it had within 0.1 Å, and stretched to those datasets' lattice, which was relaxed at 800 eV. r²SCAN+rVV10, PBEsol and RPBE gave single points at those structures on the coarse mesh, stretched to each one's own lattice (for r²SCAN+rVV10 only to first order, by the pressure), and take r²SCAN's correction for the mesh and its force constants. Each relaxed its own gases and elements.", "search": "Each potential relaxed the guest from starts all over the crystal and within 2.8 Å of each vacancy, and shook the lowest forms. r²SCAN screened the unlike low ones by single points, and relaxed the likeliest. A lower form can be missed, and the guest meets no other defect or guest. Twenty random cases were searched again, harder and from another seed but with the same potentials. They gave no lower interstitial, and one trap that was 0.04 eV lower. ", "definitions": "A solution energy is that of putting one guest atom in the crystal, in the lowest form found, and is positive where that costs energy. It's static unless it has the zero-point energies, of the guest and the gas alone. At a vacancy the guest may take the empty site or lie beside it, and the removed atom joins the host. A binding energy is that gained when an interstitial guest meets a vacancy that is already there. A solubility is the guests per host atom in equilibrium with 1 bar of each named gas, for an ideal gas and guests that don't meet. Above about −2 it only says how far the guest's activity must fall for the solution to be dilute, and any compound that the guest forms with the host would cap it. Values at a temperature count the guest's own harmonic vibrations and its equivalent places, but not the host's vibrations, expansion, melting or changes of phase, which can be worth a decade or two. A relaxation volume is the defect's swelling of the crystal at a fixed shape: the rise in the cell's pressure times its volume, over the bulk modulus for an even scaling of the perfect crystal. A free crystal's can differ much where the crystal is anisotropic or its atoms shift under pressure, and a small one even in sign. The strain energy is roughly what the even swelling would release, and hasn't been taken off.", "known_errors": "The main method was set against measurements of hydrogen in metals: 12 heats of solution were off by 24% on average (0.11 eV, at worst 0.29, and 4 too high), and their changes between hosts by 29%, with the right sign in 52 of the 53 large ones; 4 solubilities were off by 0.6 decades on average (at worst 0.8, and 1 too high); 6 vacancies' binding or dissociation energies were off by 10% on average (0.07 eV, at worst 0.13, and 4 too high), and their changes between hosts by 17%, with the right sign in 13 of the 13 large ones. That met our marks for the heats of solution, solubilities and vacancies' binding or dissociation energies. Any other quantity here is unchecked. In tests, a still finer mesh moved solution and binding energies by up to 0.07 eV (6%) in eight cases, harder datasets at 600 eV by up to 0.04 eV (1%) in six, and a self-consistent density moved five solution energies by up to 0.03 eV (1%). Seventeen metals' vacancies were within 3% of a second program's. The fine mesh's own correction can be 0.6 eV (20 to 60%), so the other methods, which borrow it, aren't wholly independent. The cell's size wasn't tested. Relaxation volumes come from the coarse mesh, and were up to 12% off for five interstitials, and probably about 20% for copper's vacancy, though one doubtful test gave 50%.", "host": {"name": "Ta", "structure": "body-centred cubic", "space_group": "Im-3m (229)", "r²SCAN lattice constants, Å": [3.308, 3.308, 3.308], "r²SCAN bulk modulus, under a uniform stretch with no relaxation, GPa": 202, "supercell": "108 sites, about 14 Å or more from their images"}, "forms": {"as an interstitial": {"solution energy, eV": {"from H₂ gas": {"static": {"r²SCAN": -0.48, "r²SCAN+rVV10": -0.52, "PBEsol": -0.51, "RPBE": -0.26}, "with zero-point energies": {"r²SCAN": -0.38, "r²SCAN+rVV10": -0.41, "PBEsol": -0.4, "RPBE": -0.16}}}, "agreement": "r²SCAN, r²SCAN+rVV10, PBEsol and RPBE put the static solution energy from H₂ gas from -0.52 to -0.26 eV, a spread of 54% of r²SCAN's value.", "log₁₀ of the solubility in this form": {"under H₂": {"100 °C": {"r²SCAN": 3.1, "r²SCAN+rVV10": 3.5, "PBEsol": 3.3, "RPBE": 0.1}, "400 °C": {"r²SCAN": 0.4, "r²SCAN+rVV10": 0.7, "PBEsol": 0.6, "RPBE": -1.2}, "800 °C": {"r²SCAN": -0.8, "r²SCAN+rVV10": -0.6, "PBEsol": -0.7, "RPBE": -1.9}}}, "r²SCAN's lowest form": {"form": "The guest lies 1.85 Å from the nearest site, which is one of Ta.", "guest's nearest atoms' distances, Å": {"Ta": [1.92, 1.92, 1.92, 1.92]}, "guest's Bader charge, e": -0.7, "guest's Bader volume, Å³": 4.3, "quanta of the guest's vibrations, meV": [132, 176, 176], "relaxation volume, Å³": 2.7, "strain energy of the fixed cell, eV": 0.0, "atoms around the guest (x y z from it, Å)": "Ta 0.00 -1.71 -0.86; Ta -1.71 0.00 0.86; Ta 0.00 1.71 -0.86; Ta 1.71 0.00 0.86; Ta 1.66 0.00 -2.51; Ta 0.00 -1.66 2.51; Ta 0.00 1.66 2.51; Ta -1.66 0.00 -2.51"}}, "at a vacancy": {"lone vacancy's formation energy, eV": {"r²SCAN": 3.07, "r²SCAN+rVV10": 3.19, "PBEsol": 3.2, "RPBE": 2.88}, "solution energy, with the making of the vacancy, eV": {"from H₂ gas": {"static": {"r²SCAN": 2.3, "r²SCAN+rVV10": 2.37, "PBEsol": 2.34, "RPBE": 2.33}, "with zero-point energies": {"r²SCAN": 2.31, "r²SCAN+rVV10": 2.38, "PBEsol": 2.36, "RPBE": 2.35}}}, "binding energy, eV": {"static": {"r²SCAN": 0.29, "r²SCAN+rVV10": 0.3, "PBEsol": 0.35, "RPBE": 0.28}, "with zero-point energies": {"r²SCAN": 0.38, "r²SCAN+rVV10": 0.39, "PBEsol": 0.44, "RPBE": 0.37}}, "agreement": "r²SCAN, r²SCAN+rVV10, PBEsol and RPBE put the static binding energy from 0.28 to 0.35 eV, a spread of 24% of r²SCAN's value.", "log₁₀ of the vacancies per host atom that would trap half of the guests": {"100 °C": {"r²SCAN": -5.3, "r²SCAN+rVV10": -5.4, "PBEsol": -6.1, "RPBE": -5.2}, "400 °C": {"r²SCAN": -3.1, "r²SCAN+rVV10": -3.2, "PBEsol": -3.6, "RPBE": -3.1}, "800 °C": {"r²SCAN": -2.2, "r²SCAN+rVV10": -2.3, "PBEsol": -2.5, "RPBE": -2.2}}, "log₁₀ of the solubility in this form, with vacancies in equilibrium": {"under H₂": {"100 °C": {"r²SCAN": -33.1, "r²SCAN+rVV10": -34.1, "PBEsol": -33.7, "RPBE": -33.6}, "400 °C": {"r²SCAN": -19.4, "r²SCAN+rVV10": -19.9, "PBEsol": -19.7, "RPBE": -19.7}, "800 °C": {"r²SCAN": -13.0, "r²SCAN+rVV10": -13.3, "PBEsol": -13.2, "RPBE": -13.2}}}, "in r²SCAN": {"form": "The guest lies 1.46 Å from the nearest site, which is one of Ta. Site with no atom of its own within 0.7 Å: Ta (1.5 Å from the guest).", "guest's nearest atoms' distances, Å": {"Ta": [1.92, 2.27, 2.27, 2.27, 2.27]}, "guest's Bader charge, e": -0.59, "guest's Bader volume, Å³": 5.9, "quanta of the guest's vibrations, meV": [61, 61, 175], "relaxation volume, Å³": -6.5, "strain energy of the fixed cell, eV": 0.01, "atoms around the guest (x y z from it, Å)": "Ta 1.92 0.00 0.00; Ta 0.12 1.60 -1.60; Ta 0.12 -1.60 1.60; Ta 0.12 1.60 1.60; Ta 0.12 -1.60 -1.60; Ta -1.45 3.39 0.00; Ta -1.45 0.00 3.39; Ta -1.45 0.00 -3.39"}}}, "run_times": ["a perfect crystal, relaxed in r²SCAN in VASP, 3 runs (1 atoms): 37 to 83 s each on 32 vCPUs (AMD EPYC, Intel Xeon).", "a perfect crystal, relaxed in PBEsol in VASP, 2 runs (1 atoms): 37 to 65 s each on 32 vCPUs (AMD EPYC, Intel Xeon).", "a perfect crystal, relaxed in RPBE in VASP, 2 runs (1 atoms): 53 to 56 s each on 32 vCPUs (AMD EPYC).", "a perfect crystal, relaxed in r²SCAN+rVV10 in VASP, 2 runs (1 atoms): 51 to 73 s each on 32 vCPUs (AMD EPYC).", "a reference gas, relaxed in r²SCAN in VASP, with its vibrations (2 atoms): 197 s on 16 vCPUs (AMD EPYC).", "a reference gas, relaxed in PBEsol in VASP, with its vibrations (2 atoms): 195 s on 16 vCPUs (AMD EPYC).", "a reference gas, relaxed in RPBE in VASP, with its vibrations (2 atoms): 90 s on 16 vCPUs (AMD EPYC).", "a reference gas, relaxed in r²SCAN+rVV10 in VASP, with its vibrations (2 atoms): 550 s on 16 vCPUs (AMD EPYC).", "single points in r²SCAN and r²SCAN+rVV10 in VASP, with Bader charges by critic2, and r²SCAN's levels on the fine mesh, 5 runs (107 to 109 atoms): 4,121 to 7,932 s each on 32 vCPUs (AMD EPYC, Intel Xeon).", "a PBEsol single point in VASP, on the coarse mesh, 5 runs (107 to 109 atoms): 838 to 2,126 s each on 16 vCPUs (AMD EPYC, Intel Xeon).", "a RPBE single point in VASP, on the coarse mesh, 5 runs (107 to 109 atoms): 1,314 to 1,674 s each on 16 vCPUs (AMD EPYC, Intel Xeon).", "a search for forms and paths with the learned potential PET-OMat-S 1.0, which only proposes structures (109 atoms): 431 s on 8 vCPUs (AMD EPYC).", "a search for forms and paths with the learned potential PET-MAD-S 1.6, which only proposes structures (109 atoms): 769 s on 8 vCPUs (AMD EPYC).", "the choice of the next runs, with any further paths from the learned potential PET-OMat-S 1.0, 3 runs: 2 s each on 4 vCPUs (AMD EPYC, Intel Xeon).", "a r²SCAN single point in VASP, to screen a proposed structure, 7 runs (107 to 109 atoms): 1,217 to 3,269 s each on 16 vCPUs (AMD EPYC, Intel Xeon).", "a r²SCAN relaxation in VASP, with the guest's force constants, 3 runs (108 to 109 atoms): 2,641 to 9,244 s each on 32 vCPUs (AMD EPYC, Intel Xeon).", "a r²SCAN search for a saddle in VASP, with the guest's force constants and a descent to its ends (109 atoms): 4,079 s on 32 vCPUs (AMD EPYC).", "PBEsol single points in VASP, with and without spin, 3 runs (108 to 109 atoms): 3,715 to 5,478 s each on 16 vCPUs (AMD EPYC).", "a search for single sites' forms with the learned potential PET-MAD-S 1.6, which only proposes structures (107 atoms): 177 s on 4 vCPUs (AMD EPYC).", "a search for single sites' forms with the learned potential PET-OMat-S 1.0, which only proposes structures (107 atoms): 128 s on 4 vCPUs (AMD EPYC).", "a r²SCAN relaxation in VASP (107 atoms): 2,723 s on 32 vCPUs (AMD EPYC).", "a search for the guest's forms at a vacancy with the learned potential PET-OMat-S 1.0, which only proposes structures (108 atoms): 143 s on 8 vCPUs (AMD EPYC).", "a search for the guest's forms at a vacancy with the learned potential PET-MAD-S 1.6, which only proposes structures (108 atoms): 257 s on 8 vCPUs (AMD EPYC)."]}